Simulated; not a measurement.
{"series": "Pairs of Sc on a site of Al with a defect between the sites in wurtzite AlN, at the charge +1", "what_changes": "the partner", "about": "These values are gathered from the members' own records, and the series may have further members that aren't given here. A pair of members is compared in the methods that have both. The methods disagree on it if two put it in opposite orders, each by more than any stated margin, and it's otherwise too close to tell if one is within that margin. Signs are counted likewise. A percentage is null where the mean size is within the margin. Agreement between methods doesn't show that they're right.", "quantities": [{"quantity": "the relaxation volume with the Fermi level tied to the conduction band's edge, in Å³", "methods_and_checks": ["Plane-wave PAW DFT, from supercells' stresses, with each method on its own lattice. Against measurements, and as a share of their mean size, HSE06 missed the volumes of 12 dopants in Si, Ge, GaAs and diamond by 20% on average, the pressure shifts of 16 levels in Si, Ge, GaAs and InP by 19%, and the traceless dipoles of 6 defects in Si and diamond by 26%, with every clear sign right. Most of those levels' shifts are largely the band's own. No other host was checked, and so no oxide or nitride."], "members": [{"member": "an interstitial H", "HSE06": 15.8, "DD-r²SCAN": 15.9, "r²SCAN": 15.8}, {"member": "an interstitial N", "HSE06": 25.6, "DD-r²SCAN": 25.5, "r²SCAN": 25.5}], "agreement": {"margin": 0.7, "all methods": {"on_each_member's_sign": {"agree": 2, "disagree": 0}, "on_each_pair's_order": {"agree": 1, "disagree": 0}}, "DD-r²SCAN against HSE06": {"on_each_member's_sign": {"agree": 2, "disagree": 0}, "on_each_pair's_order": {"agree": 1, "disagree": 0}, "mean_difference": 0.0, "mean_absolute_difference_as_percent_of_the_mean_size": 0.5, "mean_absolute_difference_in_changes_between_members_as_percent_of_their_mean_size": 2.0}, "r²SCAN against HSE06": {"on_each_member's_sign": {"agree": 2, "disagree": 0}, "on_each_pair's_order": {"agree": 1, "disagree": 0}, "mean_difference": -0.05, "mean_absolute_difference_as_percent_of_the_mean_size": 0.2, "mean_absolute_difference_in_changes_between_members_as_percent_of_their_mean_size": 1.0}}}]}